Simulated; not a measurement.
{"formula": "LaBS3", "space_group": "Pna2_1", "property": "elastic stiffness", "method": {"name": "r²SCAN, from the stresses under strains of about 1% with the atoms relaxed, at 0 K", "program": "dft", "known_error": "In our tests of r²SCAN on semiconductors and insulators without moments, the bulk modulus was typically 6% from the measured one (167 crystals), and the shear modulus 4%, mostly too high (57)."}, "notes": ["The constants are the independent ones, in Voigt's notation, with x along a and y in the plane of a and b.", "The first three moduli are a polycrystal's, as Hill's means of Reuss's and Voigt's bounds, and they give the sound speeds and the Debye temperature. The hydrostatic bulk modulus is a single crystal's, in the limit of zero pressure. The minimum conductivity is Cahill's estimate of what vibrations alone would carry in the same solid fully disordered, at high temperature, and isn't the crystal's.", "An elastically stable crystal can still have unstable vibrations.", "The remaining notes are on the crystal's structure and ground state.", "The gap in r²SCAN is typically 20 to 30% too narrow, by our tests."], "values": {"bulk_modulus_GPa": 55.4, "shear_modulus_GPa": 24.1, "young_modulus_GPa": 63.3, "poisson_ratio": 0.31, "elastically_stable": true, "elastic_constants_GPa": {"C11": 59.1, "C12": 47.8, "C13": 45.6, "C22": 96.2, "C23": 37.0, "C33": 93.1, "C44": 37.2, "C55": 31.7, "C66": 25.4}, "density_g_per_cm3": 3.84, "hydrostatic_bulk_modulus_GPa": 54.2, "bulk_modulus_bounds_GPa": [54.2, 56.6], "shear_modulus_bounds_GPa": [21.6, 26.7], "universal_anisotropy_index": 1.2, "bulk_over_shear_modulus": 2.29, "young_moduli_along_x_y_z_GPa": [26.0, 57.5, 57.9], "linear_compressibilities_along_x_y_z_per_TPa": [11.2, 3.31, 3.94], "longitudinal_sound_speed_km_per_s": 4.78, "transverse_sound_speed_km_per_s": 2.51, "mean_sound_speed_km_per_s": 2.81, "debye_temperature_K": 301, "minimum_lattice_thermal_conductivity_W_per_m_K": 0.71}, "structure": {"cell": {"a": 7.805, "b": 6.04, "c": 9.033}, "sites": [["La", "4a", 0.1138, 0.0738, 0], ["B", "4a", 0.1479, 0.5939, 0.1719], ["S", "4a", 0.0052, 0.5896, 0.0149], ["S", "4a", 0.1719, 0.8347, 0.2917], ["S", "4a", 0.2034, 0.8659, 0.7037]], "relaxed_in": "r²SCAN", "starting_structure": "a guess, made by putting other elements into another crystal's structure, and relaxing or resizing it with learned potentials"}, "ground_state": {"method": "r²SCAN", "program": "dft", "energy_above_hull_meV_per_atom": 0, "magnetic_order": "none"}, "run_times": {"this_property": ["r²SCAN relaxation in a fixed cell for the elastic constants, 7 runs (20 atoms, 54 k-points): from 26 s (4 steps) to 42 s (6 steps) on 16 vCPUs (AMD EPYC), summing to 3.7 min."]}}